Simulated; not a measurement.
{"material": "P6₃/mmc NiSb(10-11) on I-42d CuInTe₂(103)", "family": "metals on semiconductors and insulators", "design": {"substrate": "CuInTe2", "film": "NiSb", "fit": 1}, "method": "One abrupt interface between two stoichiometric slabs in vacuum, at 0 K, with the film strained to the substrate. Indices are on the axes of each space group's standard setting. Each crystal was relaxed beforehand in r²SCAN+rVV10 in VASP. The learned potential PET-MAD ranked its faces and endings, and with D3 chose the arrangement, and but for magnetic metals and some other magnets set the film's thinning and inner displacements and each slab's far face, which DFT holds as they are. r²SCAN+rVV10 in our DFT code (PAW, 480 eV, dipole correction) relaxed up to 6 Å on each side of the interface, and the same atoms of each slab alone, for up to three pairs of endings. The values are those of the pair with the highest work of separation less the cost of its two cuts, which is the potential's less what the bare slabs gain in DFT. Band edges are those of the unstrained bulk crystals in HSE06, plus any spin–orbit shift from r²SCAN in VASP, lined up by the atoms' potentials in each slab's middle, and followed to the interface along any field there.", "check_against_measurements": {"summary": "The barriers were compared with published measurements on 249 pairs, whatever face was measured and with a pair's two barriers related by its measured gap, and were 0.45 eV off for electrons and 0.53 for holes (root mean square), with the largest misses on wide gaps. Their differences between two substrates under one metal beat predicting none, though for electrons only narrowly without the gaps of over 5 eV, but those between two metals on one substrate didn't: they were 0.44 eV off against 0.38, though 70% of those measured at 0.2 eV or more had the right sign. The works were compared with those of 62 pairs, mostly from liquid drops on ceramics or glass and then raised by 28% (the median by which the solid metals' calculated surface energies exceed their liquids' measured surface tensions), and were 0.76 J/m² too high on average, most of all on nitrides, SiC and diamond, and their differences were worse than predicting none (1.04 against 0.54 J/m²). The dipole is unchecked. Where two metals' barriers were calculated to differ by 0.65 eV or more, the measured difference was typically a third of that, so a ranking of metals is the calculation's, and may not hold in real contacts. The 25 electron barriers that were calculated at 0.6 eV or less, with 1.5 eV or more for holes, were 0.5 eV too low on average. About a fifth of the library was added after this comparison: most of its magnets, ordered alloys and semimetals, every crystal of over 24 atoms, and those with Pr, Nd or a noble gas. Eleven electron barriers with those metals, seven of them Cr's, were then 0.77 eV off, or 0.43 without Cr on BN, which was 2.2 eV too low. Three more were stopped unfinished.", "properties": {"electron barrier": {"bar": "missed, with an error in a change of substrate of 0.63 eV, against a bar of 0.40 and 1.31 for predicting no change", "least_change_taken_as_resolved": "0.65 eV"}, "hole barrier": {"bar": "missed, with an error in a change of substrate of 0.80 eV, against a bar of 0.40 and 1.71 for predicting no change", "least_change_taken_as_resolved": "0.8 eV"}}, "failed": {"a barrier's change between two metals on one substrate": "an error of 0.44 eV, against a bar of 0.40 and 0.38 for predicting no change", "work of separation": "an error in a change of 1.04 J/m², against a bar of 0.45 and 0.54 for predicting no change"}}, "known_limit": "Against measurements of liquid metals on crystals with a gap, this method's works of separation did worse than predicting no change. They are those of ideal, clean faces, and can be many times the measured ones, above all on diamond, SiC and nitrides. Our DFT code often warns that a k-mesh, which is shifted off Γ, lacks the crystal's symmetry. For 107 bulk crystals with that warning, the HSE06 gaps were within 0.1 eV of VASP's. Its effect on the slabs is untested.", "warnings": ["Nothing tests how far the two crystals would react in time, or whether this interface could be grown. Other faces, endings or oxygen contents can give very different values."], "caution": "Some of these results are doubtful; see the notes after them.", "substrate": {"formula": "CuInTe2", "space_group": "I-42d", "lattice_lengths_A": [6.209, 6.209, 12.407], "face": "(103)", "cells_in_the_ending": 1, "outer_planes_before_relaxing": "Te, In at 0.3 Å, Te at 0.7 Å, In at 1.2 Å", "on_the_relaxed_bare_face": "each element's outermost atom lies at a depth of 0.0 Å for Te, 1.1 Å for In and 2.1 Å for Cu", "hse06_gap_eV": 0.83, "r2scan_rvv10_gap_without_spin_orbit_coupling_eV": 0.46, "spin_orbit_coupling_included": true, "bare_ionisation_energy_eV": 5.27, "bare_electron_affinity_eV": 4.44}, "film": {"formula": "NiSb", "space_group": "P6_3/mmc", "lattice_lengths_A": [3.915, 3.915, 5.102], "face": "(10-11)", "cells_in_the_ending": 1, "outer_planes_before_relaxing": "Ni, NiSb at 1.3 Å, Sb at 1.6 Å, Ni at 2.8 Å", "on_the_relaxed_bare_face": "each element's outermost atom lies at a depth of 0.0 Å for Ni and 0.7 Å for Sb", "note": "The lattice lengths are the unstrained crystal's, and the bare levels the strained film's.", "bare_work_function_eV": 4.41}, "fit": "3 cells of NiSb(10-11) on 1 of CuInTe₂(103), with [11-2-3] along [010], in 69.5 Å² and 116 atoms; the film is strained by +0.6% and −4.0% in the plane and +1.7% along its normal", "values": {"electron_barrier_eV": 0.36, "hole_barrier_eV": 0.47, "work_of_separation_J_per_m2": 1.56, "shortest_distance_across_A": 2.48, "interface_dipole_eV": -0.38}, "standard_errors": {"work_of_separation_J_per_m2": 0.05, "electron_barrier_eV": 0.07, "hole_barrier_eV": 0.07, "interface_dipole_eV": 0.02, "shortest_distance_across_A": 0.04}, "definitions": {"electron_barrier_eV": "The substrate's conduction edge less the Fermi level.", "hole_barrier_eV": "The Fermi level less the substrate's valence edge.", "work_of_separation_J_per_m2": "The energy to part the interface into two relaxed slabs, with the film still strained.", "shortest_distance_across_A": "The shortest distance between an atom of the substrate and one of the film.", "interface_dipole_eV": "How far joining raises the film's levels against the substrate's, from where a common vacuum level puts them.", "standard_errors": "Rough allowances for tied endings, a field in a slab, charge in r²SCAN's bands or a semimetal's gap on the k-mesh. They aren't statistical, and leave out the method's own error."}, "search": ["the learned potential PET-MAD, with D3's dispersion, relaxed 128 placings of 4 pairs of endings, and has a work of separation of 1.58 J/m² for this one", "CuInTe₂ ends, before relaxing and in one cell of its face, in Te, In at 0.3 Å, Te at 0.7 Å, In at 1.2 Å", "NiSb ends, before relaxing and in one cell of its face, in Ni, NiSb at 1.3 Å, Sb at 1.6 Å, Ni at 2.8 Å"], "other_endings": ["in the same DFT with CuInTe₂ ending in Cu, Te at 0.4 Å, Cu at 0.9 Å, Te at 1.4 Å, which ranks 0.09 J/m² behind: electron barrier 0.49 eV, hole barrier 0.34 eV, dipole −0.34 eV and work of separation 1.47 J/m², with a bare ionisation energy of 5.10 eV for CuInTe₂ and Ni–Cu nearest across (its joined cell's furthest atom, of In, moved 1.72 Å; less sure, for a rearranged joined cell and a rearranged bare slab)", "in the same DFT with CuInTe₂ ending in Cu, Te at 0.4 Å, Cu at 0.9 Å, Te at 1.4 Å and NiSb ending in NiSb, Sb at 0.5 Å, Ni at 1.6 Å, NiSb at 2.9 Å, which ranks 0.68 J/m² behind: electron barrier 0.45 eV, hole barrier 0.38 eV, dipole −0.02 eV and work of separation 0.88 J/m², with a bare ionisation energy of 5.10 eV for CuInTe₂, a bare work function of 4.69 eV for NiSb and Ni–Cu nearest across (its joined cell's furthest atom, of Cu, moved 1.23 Å; less sure, for a rearranged joined cell, a rearranged bare slab and the start of a reaction or of mixing)", "another pair of endings ties with the first, in this ranking or in the potential's alone, so its values could have come first"], "bonding": "shortest distance across 2.48 Å (Ni–Te, the film's atom first); contacts within 1.17 times their covalent radii and 0.7 Å of both atoms' shortest: Ni–Te 8.6 per nm² at 2.48–2.70 Å, Ni–In 5.8 per nm² at 2.53–2.61 Å, Ni–Cu 1.4 per nm² at 2.59 Å, Sb–In 1.4 per nm² at 3.18 Å", "structure": {"cell_A": [[6.209, 0.0, 0.0], [-3.104, 11.19, 0.0], [0.0, 0.0, 50.4]], "symbols": "Cu Te Cu Te In Te In Te Cu Te Cu Te In Te In Te Cu Te Cu Te In Te In Te Cu Te Cu Te In Te In Te Cu Te Cu Te In Te In Te Cu Te Cu Te In Te In Te Cu Te Cu Te In Te In Te Sb Ni Sb Ni Sb Ni Sb Ni Sb Ni Sb Ni Sb Ni Sb Ni Sb Ni Sb Ni Sb Ni Sb Ni Sb Ni Sb Ni Sb Ni Sb Ni Sb Ni Sb Ni Sb Ni Sb Ni Sb Ni Sb Ni Sb Ni Sb Ni Sb Ni Sb Ni Sb Ni Sb Ni Sb Ni Sb Ni", "substrate_atoms": 56, "positions_from_the_learned_potential_A": [[2.95, 6.14, 7.53], [1.32, 4.62, 6.62], [2.63, 2.87, 7.94], [1.33, 0.71, 7.56], [-0.47, 9.89, 8.77], [-1.61, 7.32, 8.89], [0.13, 5.07, 9.08], [4.65, 2.82, 9.47], [0.19, 0.84, 9.87], [1.78, 9.94, 10.42], [3.04, 7.74, 10.91], [1.55, 5.72, 11.43], [3.13, 3.42, 11.74], [1.34, 1.28, 12.17], [-0.0, 10.32, 12.6], [-1.55, 7.99, 12.91], [-0.0, 6.01, 13.46], [4.87, 3.86, 13.89], [-0.0, 1.71, 14.32], [1.55, 10.93, 14.87], [3.1, 8.6, 15.18], [1.34, 6.45, 15.61], [3.1, 4.29, 16.04], [1.55, 1.97, 16.35], [-0.0, 11.18, 16.9], [-1.34, 9.03, 17.33], [-0.0, 6.88, 17.76], [4.66, 4.9, 18.31], [-0.0, 2.57, 18.62], [4.44, 0.42, 19.05], [3.1, 9.46, 19.48], [1.55, 7.13, 19.8], [3.1, 5.16, 20.34], [1.76, 3.01, 20.77], [3.1, 0.86, 21.2], [-1.55, 10.07, 21.75], [-0.0, 7.74, 22.06], [4.44, 5.59, 22.5], [-0.0, 3.44, 22.93], [4.66, 1.11, 23.24], [3.1, 10.33, 23.79], [1.76, 8.17, 24.22], [3.1, 6.02, 24.65], [1.61, 4.0, 25.15], [3.12, 1.66, 25.51], [-1.73, 10.69, 25.91], [0.15, 8.6, 26.56], [-1.54, 6.32, 26.64], [-0.1, 4.27, 27.01], [4.88, 2.12, 27.66], [3.09, 11.17, 28.06], [2.01, 8.87, 28.76], [4.02, 6.4, 29.39], [1.3, 4.99, 29.03], [2.8, 2.17, 29.56], [-1.09, 10.46, 29.49], [1.07, 7.32, 43.78], [3.15, 8.75, 43.27], [-1.02, 10.18, 43.27], [1.09, 9.36, 42.04], [3.25, 8.63, 40.82], [-0.87, 10.01, 40.62], [0.2, 7.64, 40.4], [-2.84, 10.63, 39.17], [-0.7, 9.9, 38.0], [0.37, 7.54, 37.75], [2.46, 8.91, 37.5], [-1.61, 8.19, 36.32], [0.52, 7.45, 35.13], [2.64, 8.8, 34.88], [-1.49, 10.2, 34.63], [0.66, 9.44, 33.5], [2.81, 8.71, 32.27], [-1.28, 10.11, 32.03], [-0.24, 7.73, 31.78], [2.86, 10.68, 30.59], [0.03, 3.59, 43.78], [2.12, 5.02, 43.27], [4.15, 6.45, 43.27], [0.06, 5.63, 42.04], [2.21, 4.9, 40.82], [4.3, 6.28, 40.62], [-0.83, 3.91, 40.4], [2.33, 6.9, 39.17], [4.48, 6.17, 38.0], [-0.67, 3.81, 37.75], [1.43, 5.18, 37.5], [3.57, 4.46, 36.32], [-0.49, 3.73, 35.15], [1.6, 5.11, 34.92], [3.7, 6.46, 34.63], [-0.38, 5.71, 33.46], [1.82, 5.03, 32.35], [3.92, 6.35, 31.96], [4.92, 3.99, 31.71], [1.82, 7.03, 30.61], [2.1, 11.05, 43.78], [1.08, 1.29, 43.27], [3.12, 2.72, 43.27], [5.23, 1.9, 42.04], [1.18, 1.17, 40.82], [3.26, 2.55, 40.62], [4.34, 0.18, 40.4], [1.3, 3.17, 39.17], [3.44, 2.44, 38.0], [4.51, 0.08, 37.75], [0.39, 1.45, 37.5], [2.53, 0.73, 36.32], [1.58, 11.16, 35.15], [0.57, 1.36, 34.89], [2.65, 2.74, 34.68], [4.81, 2.01, 33.55], [0.69, 1.28, 32.24], [2.89, 2.6, 32.12], [3.97, 0.27, 31.85], [0.9, 3.31, 30.79]], "relaxed_positions_A": [[2.95, 6.14, 7.53], [1.32, 4.62, 6.62], [2.63, 2.87, 7.94], [1.33, 0.71, 7.56], [-0.47, 9.89, 8.77], [-1.61, 7.32, 8.89], [0.13, 5.07, 9.08], [4.65, 2.82, 9.47], [0.19, 0.84, 9.87], [1.78, 9.94, 10.42], [3.04, 7.74, 10.91], [1.55, 5.72, 11.43], [3.13, 3.42, 11.74], [1.34, 1.28, 12.17], [0.0, 10.32, 12.6], [-1.55, 7.99, 12.91], [0.0, 6.01, 13.46], [4.87, 3.86, 13.89], [0.0, 1.71, 14.32], [1.55, 10.93, 14.87], [3.1, 8.6, 15.18], [1.34, 6.45, 15.61], [3.1, 4.29, 16.04], [1.55, 1.97, 16.35], [0.0, 11.18, 16.9], [-1.34, 9.03, 17.33], [0.0, 6.88, 17.76], [4.66, 4.9, 18.31], [0.0, 2.57, 18.62], [4.44, 0.42, 19.05], [3.1, 9.46, 19.48], [1.55, 7.13, 19.8], [3.1, 5.16, 20.34], [1.76, 3.01, 20.77], [3.1, 0.86, 21.2], [-1.55, 10.07, 21.75], [0.0, 7.74, 22.06], [4.44, 5.59, 22.5], [0.0, 3.44, 22.93], [4.66, 1.11, 23.24], [3.1, 10.33, 23.79], [1.76, 8.17, 24.22], [3.1, 6.02, 24.65], [1.6, 4.01, 25.15], [3.12, 1.66, 25.51], [-1.73, 10.7, 25.91], [0.15, 8.59, 26.56], [-1.57, 6.33, 26.66], [-0.13, 4.29, 26.96], [4.87, 2.13, 27.66], [3.1, 11.2, 28.06], [2.02, 8.87, 28.77], [4.04, 6.3, 29.42], [1.3, 4.98, 29.01], [2.79, 2.17, 29.56], [-1.09, 10.44, 29.5], [1.08, 7.33, 43.8], [3.16, 8.76, 43.3], [-1.01, 10.19, 43.3], [1.1, 9.38, 42.06], [3.26, 8.64, 40.84], [-0.86, 10.02, 40.64], [0.21, 7.65, 40.42], [-2.83, 10.65, 39.19], [-0.68, 9.91, 38.03], [0.38, 7.55, 37.78], [2.48, 8.92, 37.53], [-1.6, 8.2, 36.34], [0.53, 7.46, 35.14], [2.65, 8.8, 34.9], [-1.47, 10.2, 34.64], [0.68, 9.45, 33.5], [2.83, 8.7, 32.27], [-1.25, 10.1, 32.04], [-0.24, 7.73, 31.8], [2.88, 10.66, 30.59], [0.04, 3.6, 43.8], [2.13, 5.03, 43.3], [4.16, 6.46, 43.3], [0.07, 5.65, 42.06], [2.23, 4.91, 40.84], [4.31, 6.29, 40.64], [-0.82, 3.92, 40.42], [2.34, 6.92, 39.19], [4.49, 6.18, 38.03], [-0.66, 3.82, 37.78], [1.44, 5.19, 37.53], [3.58, 4.47, 36.34], [-0.48, 3.74, 35.16], [1.61, 5.13, 34.95], [3.72, 6.47, 34.65], [-0.37, 5.71, 33.47], [1.82, 5.02, 32.35], [3.91, 6.36, 32.01], [4.91, 3.99, 31.72], [1.82, 7.02, 30.59], [2.11, 11.06, 43.8], [1.09, 1.3, 43.3], [3.13, 2.73, 43.3], [5.24, 1.92, 42.06], [1.19, 1.18, 40.84], [3.28, 2.56, 40.64], [4.35, 0.19, 40.42], [1.31, 3.19, 39.19], [3.45, 2.45, 38.03], [4.52, 0.09, 37.78], [0.41, 1.46, 37.53], [2.54, 0.74, 36.34], [1.58, 11.17, 35.17], [0.58, 1.36, 34.9], [2.66, 2.76, 34.68], [4.81, 2.01, 33.58], [0.7, 1.26, 32.25], [2.89, 2.59, 32.13], [3.97, 0.29, 31.83], [0.89, 3.3, 30.8]], "largest_force_eV_per_A": 0.025}, "notes_on_the_results": {"warnings": ["The joined cell has rearranged, moving an atom of Te in CuInTe₂ by 1.3 Å, and another search could end elsewhere."]}, "run_times": ["structure search with the learned potential PET-MAD and D3 (116 atoms): 430 s on 16 vCPUs (AMD EPYC).", "r²SCAN+rVV10 potentials and edges of a bulk crystal in our DFT code (8 atoms): 7 s on 16 vCPUs (AMD EPYC).", "HSE06 band edges of a bulk crystal in our DFT code (8 atoms): 14 s on 16 vCPUs (AMD EPYC).", "r²SCAN+rVV10 relaxation of a slab in our DFT code, 7 runs (56 to 116 atoms): 141 to 708 s each on 16 vCPUs (AMD EPYC, Intel Xeon).", "r²SCAN+rVV10 single point of a slab in our DFT code, 7 runs (56 to 116 atoms): 115 to 1,088 s each on 16 vCPUs (AMD EPYC, Intel Xeon)."]}